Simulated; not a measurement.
{"film": "amorphous In–Ga–Zn oxide (In:Ga:Zn = 1:3:2)", "defect": "one added O", "series": "Added O atoms in amorphous In–Ga–Zn oxide (In:Ga:Zn = 1:3:2), from site to site", "method": "Plane-wave PAW DFT in our DFT code, at the one k-point (¼, ¼, ¼) and at the film's own fixed lattice. r²SCAN found the structures, with the middle of a smooth cutoff at 330 eV in the searches and then at 540 eV. HSE06, DD-PBE0 and HISS are single points at those structures, at 510 eV. DD-PBE0 has 1/ε∞ = 0.294 of exact exchange, by the film's calculated ε∞, and HISS is a double range-separated hybrid. An even number of electrons was relaxed without spin, and then tested for a lower magnetic state in r²SCAN, but in the hybrids only at a peroxide's saddles with a narrow gap. \"HSE06, relaxed\" is no single point, but has each structure converged again in HSE06. At each charge DFT relaxed starting structures about the site. Where a first round of those gave a form of the wanted sort, with an even number of electrons, a learned potential proposed more. The lowest form of that sort was taken, which needn't be the lowest in the cell. Where hops were searched, it then settled, step by step, into any lower minimum that it reaches with its charge kept, either over less than 0.2 eV or, if that minimum is no hop away, by a way no higher than its lowest hop. The film wasn't annealed about it. At −2 the added O is an oxide ion like the rest, and is taken to be the one that is left over when all O are matched to the perfect film's sites by the least movement. At 0 two O are bonded, as a peroxide. The first starts lay within about 3.5 Å of the chosen O, and were followed wherever they relaxed to. The charge −1, which has one hole within 4.2 Å of the added O, was searched from their forms. A single hole counts as trapped if two atoms have at least 0.45 of its spin in r²SCAN, by Hirshfeld's moments. r²SCAN tends to spread a hole, and to distort the film too little about it. It may find none where a hybrid would, and the hybrids' single points may bind one too weakly. That, or a missed form, would make the correlation energy U too low. So a hole was also relaxed in HSE06 directly, with the metals pushed back from one O near the defect, and the spin set there. It began from r²SCAN's lowest minimum, or from the form with no hole, and r²SCAN's starts may include its result. In \"HSE06, relaxed\", levels and comparisons between sites take the lower of the two forms, unless that hole went over 4.2 Å away. Where it's over 0.1 eV the lower, those comparisons leave out the other methods' values that involve this charge, as a film's means always do. They leave out those values in every method where HSE06's hole didn't stay at the defect, and r²SCAN's lies over 0.2 eV above one that spread or went elsewhere. A hop moves the defect by over 1.5 Å, or changes which anions are bonded to each other. It keeps its charge all the way, and in r²SCAN has a barrier back of at least 0.15 eV. Ways on which the charge leaves for a band weren't aimed at, and don't count. An oxide ion often moves by pushing on the next, so any O within 3 Å of it may make that move. But where the spare's own place moves no more than 1.5 Å, it's called a rearrangement, and isn't ranked among the ion's hops. A peroxide's paths were searched without spin, so a lower one on which its two holes part would be missed. A hop's barrier is r²SCAN's highest saddle over the start, with no zero-point energy or correction for images. Where it has several, those within 0.1 eV of that one were tested too, and some lower ones, as where its prefactor is large. So was every saddle at which a peroxide's bond is over 1.6 Å long, or shared with a third O, as the hybrids raise those. Its rate adds the waiting time over any of them that lengthens the wait by a quarter or more in some method. An untested one may still be the slowest. A rate is along that one way, and counts no time in any minimum but the start. A hop's end may fall further. A single hop may be undone, so these aren't the activation energies of diffusion. Climbing-image nudged elastic bands (NEBs) ran towards the likeliest neighbouring minima. A saddle was sought at each hump, and any that converged was relaxed down both sides, until saddles, or NEBs with no hump, joined the two ends, or a few rounds had run. The lowest hops found are given, with each sort of end in turn. Rates are from harmonic transition-state theory with quantum modes and no thermal expansion, times Skodje and Truhlar's tunnelling factor for a parabolic barrier. A prefactor is one saddle's rate divided by exp(−barrier/kT), so it includes the zero-point energy, which the barrier leaves out. Every method's rate has r²SCAN's prefactor, in which any other mode within 15 cm⁻¹ of zero counts as 15. The modes are the whole cell's, at the lower cutoff. Structures and charges are r²SCAN's. A way that was still unjoined after a few rounds of NEBs was dropped, unless those put it under every joined hop, in which case more were run. In, Ga and Zn count as bonded to O, F or N within 2.65, 2.35 and 2.5 Å, and to Cl within 0.35 more. Two anions are bonded within 2.1 Å, or 2.3 with Cl. A metal's count of O leaves out an added O₂. Its bond to O is broken or made if it passes that length by 0.15 Å on both sides.", "film's_making": "The film is modelled by 8 cubic, periodic and stoichiometric cells of 168 atoms, with no surface and no hydrogen of their own. A learned potential cooled each from a melt, at 10 K/ps from 1,900 to 700 K, at no pressure. r²SCAN relaxed the cells to zero pressure, though a cube keeps a shear stress of about 1 GPa, and aged them: it put a vacancy (neutral, and +2) or a proton at each O, or a hydride beside each metal atom, relaxed, undid that and relaxed again, and kept any form that was over 0.04 eV lower with no O–O or metal–metal bond. A wider search can still find lower ones. A sputtered or ALD film isn't made so, and its structure may differ.", "known_errors": "At 14 sites of seven such defects in two compositions, r²SCAN's search was repeated with about twice the starts and paths. Two, of F and Cl in an O's place, found lower starts and hadn't ended. Of the others' 14 lowest barriers, eight stayed within 0.05 eV, and six fell, by 3 to 23%, so a lower hop is often missed. Converged again in cells four times as large, in r²SCAN at the lower cutoff, 13 barriers moved by 0.06 eV (root mean square; 4% of their mean), and one of them by about 20%. Another, which moves 26 atoms, didn't converge there. At the same structures, 94 r²SCAN barriers, none of them O₂'s, differed in VASP by 0.05 eV (root mean square; 4% of their mean), and the oxide ion's by 9%. Against the RPA at the same structures, 131 barriers of F, Cl, N₂ and the oxide ion differed by 8% in r²SCAN, 4% in HSE06, 5% in DD-PBE0 and 14% in HISS (root mean squares, over their mean of 1.3 eV). But 31 of a peroxide were on average 5% under the RPA's in r²SCAN, and 28% over it in HSE06, 33% in DD-PBE0 and 55% in HISS. These defects' prefactors weren't tested, and nor was the harmonic approximation.", "lab_check": "We know of no measured barrier or rate that is surely this defect's, so these values are unchecked.", "cell": {"atoms": "In12 Ga36 Zn24 O96", "side_Å": 12.93, "film's_density_g/cm³": 5.48}, "site": "cell 7, site 80, an O that was chosen at random, apart from its cell's others", "charges": [{"charge": "−2", "start": {"it_is": "an oxide ion", "its_anions": [{"atom": "O", "its_metals_(and_how_many_O_each_has)": "Zn at 1.96 Å (4 O), In at 2.01 Å (6 O), In at 2.17 Å (6 O)", "Bader_charge_e": -1.29}]}, "other_charges'_lowest_forms,_with_electrons_at_the_conduction_edge": {"0": {"away_Å": 2.8, "over_this_start,_with_that_move_but_no_barrier_eV": {"r²SCAN": 1.92, "HSE06": 2.37, "DD-PBE0": 3.35, "HISS": 3.27, "HSE06, relaxed": 2.41}}, "−1": {"away_Å": 1.6, "over_this_start,_with_that_move_but_no_barrier_eV": {"r²SCAN": 1.12, "HSE06": 1.54, "DD-PBE0": 2.06, "HISS": 2.09, "HSE06, relaxed": 1.57}}}, "search": "22 relaxations at neighbouring places, 20 NEBs and 20 saddles, some of which may be the same", "hops": [{"hop": "the spare oxide ion moves on", "the_spare's_place_moves,_whichever_O_takes_it,_by_Å": 1.52, "saddles_on_the_way": 1, "film's_change": {"furthest_move": "O by 1.52 Å", "move_over_0.5_Å": "4 O, 2 Zn and 1 In", "bonds_broken": "2 In–O and 3 Zn–O", "bonds_made": "3 In–O, 1 Ga–O and 4 Zn–O"}, "saddle": {"its_unstable_mode_moves_most": "Zn", "moving_O's_metals": "In at 2.04 Å (6 O), Ga at 2.06 Å (5 O), In at 2.13 Å (6 O)", "atoms_within_3.5_Å_of_the_moving_O_xyz": "O 0.00 0.00 0.00; In -0.22 -1.35 1.51; Ga 0.29 1.82 0.93; In 1.20 0.36 -1.73; O 0.14 2.26 -0.96; O -0.23 0.85 2.49; Zn -2.42 -0.82 -0.79; O 0.76 -1.71 -2.22; O -2.43 -1.22 1.07; O 2.17 1.81 1.25; O -0.50 0.42 -3.05; Ga -1.33 1.89 -2.16; O 1.82 -1.47 2.13; O 3.08 -0.04 -0.89; O -2.90 0.95 -1.41; In 3.14 -0.06 1.37", "imaginary_wavenumber_cm⁻¹": 82}, "end": {"it_is": "an oxide ion", "its_anions": [{"atom": "O", "its_metals_(and_how_many_O_each_has)": "In at 2.07 Å (6 O), Ga at 2.08 Å (5 O), In at 2.13 Å (6 O), In at 2.23 Å (5 O)", "Bader_charge_e": -1.3}]}, "end_over_the_start_eV": {"r²SCAN": 0.09, "HSE06": 0.25, "DD-PBE0": 0.32, "HISS": 0.57}, "barrier_eV": {"r²SCAN": 0.43, "HSE06": 0.55, "DD-PBE0": 0.61, "HISS": 0.81, "HSE06, relaxed": 0.54}, "barrier's_range_across_methods": {"eV": 0.37, "percent_of_their_mean": 64}, "zero-point_change_eV": -0.08, "rates": {"100 °C": {"prefactor_THz": 110.0, "log10_of_the_rate_per_second": {"r²SCAN": 8.2, "HSE06": 6.6, "DD-PBE0": 5.8, "HISS": 3.1, "HSE06, relaxed": 6.8}, "range_in_decades": 5.1}, "250 °C": {"prefactor_THz": 77.0, "log10_of_the_rate_per_second": {"r²SCAN": 9.7, "HSE06": 8.6, "DD-PBE0": 8.0, "HISS": 6.1, "HSE06, relaxed": 8.7}, "range_in_decades": 3.6}, "400 °C": {"prefactor_THz": 67.0, "log10_of_the_rate_per_second": {"r²SCAN": 10.6, "HSE06": 9.7, "DD-PBE0": 9.3, "HISS": 7.8, "HSE06, relaxed": 9.8}, "range_in_decades": 2.8}}, "notes": ["At the end, relaxing in HSE06 led to another structure, with a move of 0.7 Å, so that has no value."]}, {"hop": "the spare oxide ion moves on", "the_spare's_place_moves,_whichever_O_takes_it,_by_Å": 5.02, "saddles_on_the_way": 4, "film's_change": {"furthest_move": "O by 1.89 Å", "move_over_0.5_Å": "6 O, 3 Zn and 2 Ga", "bonds_broken": "1 In–O, 2 Ga–O and 5 Zn–O", "bonds_made": "1 In–O, 3 Ga–O and 3 Zn–O"}, "saddle": {"its_unstable_mode_moves_most": "O", "moving_O's_metals": "Ga at 1.92 Å (5 O), Ga at 1.98 Å (5 O), Zn at 2.11 Å (4 O)", "atoms_within_3.5_Å_of_the_moving_O_xyz": "O 0.00 0.00 0.00; Ga -0.68 0.59 -1.70; Ga -0.49 1.65 0.98; Zn 0.29 -1.86 0.95; Ga 2.40 0.67 0.07; O 1.40 1.48 1.51; O -1.29 2.23 -0.67; O -0.15 -1.23 -2.40; O 0.61 -1.12 2.72; O 0.66 1.47 -2.55; O -1.97 1.23 2.04; O 1.91 -2.59 0.28; O 2.95 -0.54 -1.30; Ga 1.73 -1.29 -2.52; Ga 1.39 0.47 3.13; O -3.44 0.49 -0.19", "imaginary_wavenumber_cm⁻¹": 87}, "end": {"it_is": "an oxide ion", "its_anions": [{"atom": "O", "its_metals_(and_how_many_O_each_has)": "Ga at 1.91 Å (5 O), Ga at 2.00 Å (5 O), Zn at 2.00 Å (4 O)", "Bader_charge_e": -1.32}]}, "end_over_the_start_eV": {"r²SCAN": 0.19, "HSE06": 0.38, "DD-PBE0": 0.49, "HISS": 0.77}, "barrier_eV": {"r²SCAN": 0.43, "HSE06": 0.52, "DD-PBE0": 0.6, "HISS": 0.8, "HSE06, relaxed": 0.52}, "barrier's_range_across_methods": {"eV": 0.36, "percent_of_their_mean": 63}, "zero-point_change_eV": -0.12, "other_saddles_that_slow_it": [{"over_r²SCAN's_highest_eV": {"r²SCAN": -0.07, "HSE06": -0.03, "DD-PBE0": -0.02, "HISS": -0.02}, "imaginary_wavenumber_cm⁻¹": 67, "zero-point_change_eV": -0.13, "prefactor_THz": {"100 °C": 2200.0, "250 °C": 1300.0, "400 °C": 1100.0}}, {"over_r²SCAN's_highest_eV": {"r²SCAN": -0.13, "HSE06": -0.17, "DD-PBE0": -0.22, "HISS": -0.36}, "imaginary_wavenumber_cm⁻¹": 116, "zero-point_change_eV": -0.02, "prefactor_THz": {"100 °C": 8.7, "250 °C": 8.0, "400 °C": 7.8}}, {"over_r²SCAN's_highest_eV": {"r²SCAN": -0.18, "HSE06": -0.15, "DD-PBE0": -0.17, "HISS": -0.21}, "imaginary_wavenumber_cm⁻¹": 43, "zero-point_change_eV": -0.08, "prefactor_THz": {"100 °C": 92.0, "250 °C": 67.0, "400 °C": 59.0}}], "rates": {"100 °C": {"prefactor_THz": 900.0, "log10_of_the_rate_per_second": {"r²SCAN": 8.6, "HSE06": 7.6, "DD-PBE0": 6.7, "HISS": 4.1, "HSE06, relaxed": 7.6}, "range_in_decades": 4.5}, "250 °C": {"prefactor_THz": 560.0, "log10_of_the_rate_per_second": {"r²SCAN": 9.8, "HSE06": 9.2, "DD-PBE0": 8.7, "HISS": 6.9, "HSE06, relaxed": 9.2}, "range_in_decades": 2.9}, "400 °C": {"prefactor_THz": 450.0, "log10_of_the_rate_per_second": {"r²SCAN": 10.5, "HSE06": 10.0, "DD-PBE0": 9.7, "HISS": 8.5, "HSE06, relaxed": 10.0}, "range_in_decades": 2.0}}, "notes": ["At the end, relaxing in HSE06 led to another structure, with a move of 0.6 Å, so that has no value.", "In HISS there is little or no barrier back, so the end wouldn't last.", "Its rates count the other saddles given too, while the barrier and the prefactor beside them are those of r²SCAN's highest alone. A height over it is from single points at both saddles, as the search left them, with spin tested only at a narrow gap. Relaxed HSE06 takes HSE06's."]}], "barriers_of_the_other_hops_that_were_found,_in_r²SCAN_at_the_lower_cutoff_eV": [0.91, 1.22]}, {"charge": "0", "start": {"it_is": "a peroxide ion", "bonds": ["O–O at 1.503 Å"], "its_anions": [{"atom": "O", "its_metals_(and_how_many_O_each_has)": "Ga at 1.87 Å (4 O), Zn at 2.13 Å (4 O), In at 2.46 Å (6 O)", "Bader_charge_e": -0.74}, {"atom": "O", "its_metals_(and_how_many_O_each_has)": "In at 2.18 Å (5 O), In at 2.26 Å (6 O)", "Bader_charge_e": -0.68}]}, "other_charges'_lowest_forms,_with_electrons_at_the_conduction_edge": {"−1": {"away_Å": 1.4, "over_this_start,_with_that_move_but_no_barrier_eV": {"r²SCAN": -0.81, "HSE06": -0.83, "DD-PBE0": -1.3, "HISS": -1.18, "HSE06, relaxed": -0.85}}, "−2": {"away_Å": 2.8, "over_this_start,_with_that_move_but_no_barrier_eV": {"r²SCAN": -1.92, "HSE06": -2.37, "DD-PBE0": -3.35, "HISS": -3.27, "HSE06, relaxed": -2.41}}}, "search": "36 relaxations at neighbouring places, 9 NEBs and 11 saddles, some of which may be the same", "hops": [{"hop": "the O–O bond passes to another pair of O", "saddles_on_the_way": 1, "film's_change": {"furthest_move": "O by 1.49 Å", "move_over_0.5_Å": "1 O", "bonds_broken": "1 In–O", "bonds_made": "1 In–O and 1 Zn–O"}, "saddle": {"its_unstable_mode_moves_most": "O", "bonds": ["O–O at 1.869 Å", "O–O at 2.037 Å"], "its_anions": [{"atom": "O", "its_metals_(and_how_many_O_each_has)": "Ga at 1.92 Å (5 O), Ga at 2.00 Å (5 O), In at 2.23 Å (5 O)", "Bader_charge_e": -1.02}, {"atom": "O", "its_metals_(and_how_many_O_each_has)": "Ga at 1.84 Å (4 O), Zn at 2.05 Å (4 O), In at 2.27 Å (6 O), In at 2.64 Å (6 O)", "Bader_charge_e": -1.08}, {"atom": "O", "its_metals_(and_how_many_O_each_has)": "Ga at 2.18 Å (5 O), In at 2.21 Å (6 O), In at 2.43 Å (6 O)", "Bader_charge_e": -0.68}], "moving_O's_metals": "Ga at 2.18 Å (5 O), In at 2.21 Å (6 O), In at 2.43 Å (6 O)", "atoms_within_3.5_Å_of_the_moving_O_xyz": "O 0.00 0.00 0.00; O 0.42 0.81 -1.63; O 0.22 -1.31 1.54; Ga 1.45 -0.81 -1.42; In -0.43 1.24 1.78; In -1.16 -2.13 -0.06; O 0.49 -2.35 -1.34; O 2.73 -0.66 -0.11; Ga 2.05 -1.47 1.41; O 1.58 1.19 2.36; O -2.53 1.38 1.35; O -2.49 0.55 -2.09; O -2.45 -1.68 1.49; Ga -0.98 1.05 -3.02; Zn -3.12 1.48 -0.53", "imaginary_wavenumber_cm⁻¹": 324}, "end": {"it_is": "a peroxide ion", "bonds": ["O–O at 1.486 Å"], "its_anions": [{"atom": "O", "its_metals_(and_how_many_O_each_has)": "Ga at 1.96 Å (4 O), Ga at 2.13 Å (5 O), In at 2.41 Å (5 O)", "Bader_charge_e": -0.77}, {"atom": "O", "its_metals_(and_how_many_O_each_has)": "In at 2.19 Å (6 O), Zn at 2.32 Å (5 O)", "Bader_charge_e": -0.67}]}, "end_over_the_start_eV": {"r²SCAN": 0.35, "HSE06": 0.46, "DD-PBE0": 0.52, "HISS": 0.64, "HSE06, relaxed": 0.46}, "barrier_eV": {"r²SCAN": 0.91, "HSE06": 1.37, "DD-PBE0": 1.5, "HISS": 1.8, "HSE06, relaxed": 1.37}, "barrier's_range_across_methods": {"eV": 0.89, "percent_of_their_mean": 64}, "zero-point_change_eV": -0.08, "rates": {"100 °C": {"prefactor_THz": 110.0, "log10_of_the_rate_per_second": {"r²SCAN": 1.7, "HSE06": -4.4, "DD-PBE0": -6.2, "HISS": -10.3, "HSE06, relaxed": -4.4}, "range_in_decades": 12.0}, "250 °C": {"prefactor_THz": 77.0, "log10_of_the_rate_per_second": {"r²SCAN": 5.1, "HSE06": 0.7, "DD-PBE0": -0.6, "HISS": -3.5, "HSE06, relaxed": 0.7}, "range_in_decades": 8.6}, "400 °C": {"prefactor_THz": 66.0, "log10_of_the_rate_per_second": {"r²SCAN": 7.0, "HSE06": 3.6, "DD-PBE0": 2.6, "HISS": 0.3, "HSE06, relaxed": 3.6}, "range_in_decades": 6.7}}}], "barriers_of_the_other_hops_that_were_found,_in_r²SCAN_at_the_lower_cutoff_eV": [1.25, 1.27, 1.27, 1.71, 1.94, 2.09, 2.52], "notes": ["In r²SCAN, HSE06, DD-PBE0, HISS and relaxed HSE06, another charge's lowest form lies under the top of every hop that was found, so it may sooner change its charge in a film that has free electrons. Doing so in place may take more."]}], "note_on_the_runs": "A run of rough relaxations has up to four, with the time of all and the steps of the longest.", "run_times": ["rough r²SCAN relaxations of a search, in our DFT code, 15 runs (169 atoms): 329 to 2,103 s each on 4 vCPUs (AMD EPYC, AMD EPYC 9755, Intel Xeon).", "rough r²SCAN bands, with their saddles and descents, in our DFT code, 29 runs (169 atoms): 257 to 5,554 s each on 4 vCPUs (AMD EPYC, AMD EPYC 9755, Intel Xeon).", "r²SCAN saddle search and single point, in our DFT code, 3 runs (169 atoms): 238 to 639 s each on 8 vCPUs (AMD EPYC, AMD EPYC 9755).", "single points in HSE06, DD-PBE0, HISS, with the search for lower states, in our DFT code, 6 runs (169 atoms): 41 to 74 s each on one H100.", "HSE06 saddle search and single point, in our DFT code, 3 runs (169 atoms): 27 to 32 s each on one H100.", "r²SCAN relaxation and single point, in our DFT code, 3 runs (169 atoms): 197 to 360 s each on 8 vCPUs (AMD EPYC, Intel Xeon).", "HSE06 relaxation and single point, in our DFT code, 3 runs (169 atoms): 25 to 29 s each on one H100.", "the whole cell's rough r²SCAN force constants, by finite differences, in our DFT code, 8 runs (169 atoms): 181 to 242 s each on one H100.", "single points in r²SCAN, HSE06, DD-PBE0, HISS, with the search for lower states, in our DFT code, 4 runs (169 atoms): 42 to 50 s each on one H100."]}